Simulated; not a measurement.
{"series": "N₂ molecules in amorphous In–Ga–Zn oxide (In:Ga:Zn = 1:1:2)", "what_changes": "the site", "about": "These values are gathered from the members' own records, and the series may have further members that aren't given here. A pair of members is compared in the methods that have both. The methods disagree on it if two put it in opposite orders, each by more than any stated margin, and it's otherwise too close to tell if one is within that margin. Signs are counted likewise. A percentage is null where the mean size is within the margin. Agreement between methods doesn't show that they're right.", "quantities": [{"quantity": "the barrier of the lowest hop found at charge 0 (N₂ moves to another place), in eV", "methods_and_checks": ["Plane-wave PAW DFT in our DFT code, in periodic amorphous cells of about 72 metal atoms that a learned potential quenched and r²SCAN relaxed. r²SCAN found the structures, and the hybrids are single points there. DD-PBE0 has 1/ε∞ of exact exchange, and HISS is a double range-separated hybrid. Each site is an O that was chosen beside its cell's widest void. \"HSE06, relaxed\" is no single point, but has each structure converged again in HSE06. At each charge DFT relaxed starting structures about the site. Where a first round of those gave a form of the wanted sort, with an even number of electrons, a learned potential proposed more. The lowest form of that sort was taken, which needn't be the lowest in the cell. Where hops were searched, it then settled, step by step, into any lower minimum that it reaches with its charge kept, either over less than 0.2 eV or, if that minimum is no hop away, by a way no higher than its lowest hop. The film wasn't annealed about it. Only whole, neutral N₂ was searched. The first starts lay within about 3.5 Å of the chosen O, and were followed wherever they relaxed to. No dispersion correction was added, which would lower a molecule's energy in the film. Its turning and rattling are treated as harmonic vibrations, which is crude in a wide void. A hop moves the defect by over 1.5 Å, or changes which anions are bonded to each other. It keeps its charge all the way, and in r²SCAN has a barrier back of at least 0.15 eV. Ways on which the charge leaves for a band weren't aimed at, and don't count. A hop may only cross the void that it's in, and leaving that can take several times as much, so the lowest doesn't show how mobile it is. It starts beside its cell's widest void, so the barriers to leaving that are probably higher than those between narrower places. A hop's barrier is r²SCAN's highest saddle over the start, with no zero-point energy or correction for images. Where it has several, those within 0.1 eV of that one were tested too, and some lower ones, as where its prefactor is large. Its rate adds the waiting time over any of them that lengthens the wait by a quarter or more in some method. An untested one may still be the slowest. A rate is along that one way, and counts no time in any minimum but the start. A hop's end may fall further. A single hop may be undone, so these aren't the activation energies of diffusion. A hop is a site's lowest of its sort in r²SCAN, even where the defect would sooner ionise. A site has no value where none of that sort was converged, and may have none where its search suggests a lower one, so those that have one needn't be typical. Nor has it one in a method in which the hop is shallow, with a filled level at its start or a counted saddle over the conduction edge or within 0.3 eV of it. Of a site's hops that end with the same sort of bonds among anions, only the lowest counts, and none does where a lower way was left unjoined. At 14 sites of seven such defects in two compositions, r²SCAN's search was repeated with about twice the starts and paths. Two, of F and Cl in an O's place, found lower starts and hadn't ended. Of the others' 14 lowest barriers, eight stayed within 0.05 eV, and six fell, by 3 to 23%, so a lower hop is often missed. Converged again in cells four times as large, in r²SCAN at the lower cutoff, 13 barriers moved by 0.06 eV (root mean square; 4% of their mean), and one of them by about 20%. Another, which moves 26 atoms, didn't converge there. At the same structures, 94 r²SCAN barriers, none of them O₂'s, differed in VASP by 0.05 eV (root mean square; 4% of their mean), and the oxide ion's by 9%. Against the RPA at the same structures, 131 barriers of F, Cl, N₂ and the oxide ion differed by 8% in r²SCAN, 4% in HSE06, 5% in DD-PBE0 and 14% in HISS (root mean squares, over their mean of 1.3 eV). These defects' prefactors weren't tested, and nor was the harmonic approximation. We know of no measured barrier or rate that is surely this defect's, so these values are unchecked."], "members": [{"member": "cell 1, site 152", "note": "It starts from a lower form than the first search's, into which it settled.", "r²SCAN": 1.68, "HSE06": 1.76, "DD-PBE0": 1.78, "HISS": 1.86, "HSE06, relaxed": 1.74}, {"member": "cell 2, site 116", "r²SCAN": 1.91, "HSE06": 1.96, "DD-PBE0": 1.94, "HISS": 1.93, "HSE06, relaxed": 1.95}, {"member": "cell 3, site 75", "note": "It starts from a lower form than the first search's, into which it settled.", "r²SCAN": 1.93, "HSE06": 2.16, "DD-PBE0": 2.22, "HISS": 2.5, "HSE06, relaxed": 2.17}, {"member": "cell 4, site 75", "r²SCAN": 1.04, "HSE06": 1.08, "DD-PBE0": 1.07, "HISS": 1.06, "HSE06, relaxed": 1.06}, {"member": "cell 5, site 123", "r²SCAN": 2.13, "HSE06": 2.29, "DD-PBE0": 2.31, "HISS": 2.5, "HSE06, relaxed": 2.29}, {"member": "cell 6, site 84", "r²SCAN": 2.76, "HSE06": 2.88, "DD-PBE0": 2.86, "HISS": 2.85, "HSE06, relaxed": 2.86}, {"member": "cell 7, site 97", "r²SCAN": 2.34, "HSE06": 2.48, "DD-PBE0": 2.49, "HISS": 2.57, "HSE06, relaxed": 2.48}, {"member": "cell 8, site 100", "note": "It starts from a lower form than the first search's, into which it settled.", "r²SCAN": 1.15, "HSE06": 1.14, "DD-PBE0": 1.13, "HISS": 1.06, "HSE06, relaxed": 1.15}], "agreement": {"margin": 0.05, "all methods": {"on_each_member's_sign": {"agree": 8, "disagree": 0}, "on_each_pair's_order": {"agree": 25, "disagree": 0, "too_close_to_tell": 3}}, "HSE06 against r²SCAN": {"on_each_member's_sign": {"agree": 8, "disagree": 0}, "on_each_pair's_order": {"agree": 27, "disagree": 0, "too_close_to_tell": 1}, "mean_difference": 0.101, "mean_absolute_difference_as_percent_of_the_mean_size": 5.6, "mean_absolute_difference_in_changes_between_members_as_percent_of_their_mean_size": 13.4}, "DD-PBE0 against r²SCAN": {"on_each_member's_sign": {"agree": 8, "disagree": 0}, "on_each_pair's_order": {"agree": 27, "disagree": 0, "too_close_to_tell": 1}, "mean_difference": 0.108, "mean_absolute_difference_as_percent_of_the_mean_size": 6.0, "mean_absolute_difference_in_changes_between_members_as_percent_of_their_mean_size": 16.9}, "HISS against r²SCAN": {"on_each_member's_sign": {"agree": 8, "disagree": 0}, "on_each_pair's_order": {"agree": 25, "disagree": 0, "too_close_to_tell": 3}, "mean_difference": 0.174, "mean_absolute_difference_as_percent_of_the_mean_size": 10.5, "mean_absolute_difference_in_changes_between_members_as_percent_of_their_mean_size": 36.6}, "HSE06, relaxed against r²SCAN": {"on_each_member's_sign": {"agree": 8, "disagree": 0}, "on_each_pair's_order": {"agree": 27, "disagree": 0, "too_close_to_tell": 1}, "mean_difference": 0.095, "mean_absolute_difference_as_percent_of_the_mean_size": 5.1, "mean_absolute_difference_in_changes_between_members_as_percent_of_their_mean_size": 14.0}}}, {"quantity": "the formation energy at charge 0, in eV", "methods_and_checks": ["Plane-wave PAW DFT in our DFT code, in periodic amorphous cells of about 72 metal atoms that a learned potential quenched and r²SCAN relaxed. r²SCAN found the structures, and the hybrids are single points there. DD-PBE0 has 1/ε∞ of exact exchange, and HISS is a double range-separated hybrid. Each site is an O that was chosen beside its cell's widest void. \"HSE06, relaxed\" is no single point, but has each structure converged again in HSE06. At each charge DFT relaxed starting structures about the site. Where a first round of those gave a form of the wanted sort, with an even number of electrons, a learned potential proposed more. The lowest form of that sort was taken, which needn't be the lowest in the cell. Where hops were searched, it then settled, step by step, into any lower minimum that it reaches with its charge kept, either over less than 0.2 eV or, if that minimum is no hop away, by a way no higher than its lowest hop. The film wasn't annealed about it. Only whole, neutral N₂ was searched. The first starts lay within about 3.5 Å of the chosen O, and were followed wherever they relaxed to. No dispersion correction was added, which would lower a molecule's energy in the film. Its turning and rattling are treated as harmonic vibrations, which is crude in a wide void. A formation energy counts from the free molecule at rest. A site that has no such form, as one that traps nothing, has no value. At 30 sites of ten such defects in three compositions, r²SCAN's search was repeated with up to twice the starts and other random shakes. Of their 55 forms, 51 kept their energy within 0.05 eV. The other four differed by 0.3 to 0.5 eV (20 to 35% of r²SCAN's mean gap), two each way, so a search can miss a lower form. In cells four times as large, relaxed again in r²SCAN at the lower cutoff and with no new search, 55 formation energies moved by 0.13 eV, and 39 levels by 0.12 (root mean squares; both about 9% of that gap). Those of charged added O, of two holes and of two trapped electrons moved by up to 0.5. At the same structures, 16 r²SCAN levels differed in VASP by 0.04 eV, and 47 formation energies by 0.08 (root mean squares; 3 and 6% of that gap). No energy or level of this defect in an amorphous film was compared with a measurement, so those and their trends with composition are unchecked."], "members": [{"member": "cell 1, site 152", "note": "A form of it settled lower while its hops were searched.", "r²SCAN": 0.63, "HSE06": 0.97, "DD-PBE0": 0.93, "HISS": 0.86, "HSE06, relaxed": 0.98}, {"member": "cell 2, site 116", "r²SCAN": 0.62, "HSE06": 0.99, "DD-PBE0": 0.96, "HISS": 0.87, "HSE06, relaxed": 0.99}, {"member": "cell 3, site 75", "note": "A form of it settled lower while its hops were searched.", "r²SCAN": 0.96, "HSE06": 1.24, "DD-PBE0": 1.16, "HISS": 0.86, "HSE06, relaxed": 1.25}, {"member": "cell 4, site 75", "r²SCAN": 0.84, "HSE06": 1.25, "DD-PBE0": 1.22, "HISS": 1.21, "HSE06, relaxed": 1.24}, {"member": "cell 5, site 123", "r²SCAN": 0.29, "HSE06": 0.6, "DD-PBE0": 0.57, "HISS": 0.46, "HSE06, relaxed": 0.6}, {"member": "cell 6, site 84", "r²SCAN": 0.33, "HSE06": 0.67, "DD-PBE0": 0.64, "HISS": 0.55, "HSE06, relaxed": 0.67}, {"member": "cell 7, site 97", "r²SCAN": 0.54, "HSE06": 0.88, "DD-PBE0": 0.85, "HISS": 0.75, "HSE06, relaxed": 0.87}, {"member": "cell 8, site 100", "note": "A form of it settled lower while its hops were searched.", "r²SCAN": 1.62, "HSE06": 2.07, "DD-PBE0": 2.03, "HISS": 1.92, "HSE06, relaxed": 2.06}], "agreement": {"margin": 0.05, "all methods": {"on_each_member's_sign": {"agree": 8, "disagree": 0}, "on_each_pair's_order": {"agree": 23, "disagree": 1, "too_close_to_tell": 4}}, "HSE06 against r²SCAN": {"on_each_member's_sign": {"agree": 8, "disagree": 0}, "on_each_pair's_order": {"agree": 25, "disagree": 0, "too_close_to_tell": 3}, "mean_difference": 0.355, "mean_absolute_difference_as_percent_of_the_mean_size": 48.7, "mean_absolute_difference_in_changes_between_members_as_percent_of_their_mean_size": 13.3}, "DD-PBE0 against r²SCAN": {"on_each_member's_sign": {"agree": 8, "disagree": 0}, "on_each_pair's_order": {"agree": 25, "disagree": 1, "too_close_to_tell": 2}, "mean_difference": 0.316, "mean_absolute_difference_as_percent_of_the_mean_size": 43.4, "mean_absolute_difference_in_changes_between_members_as_percent_of_their_mean_size": 15.6}, "HISS against r²SCAN": {"on_each_member's_sign": {"agree": 8, "disagree": 0}, "on_each_pair's_order": {"agree": 23, "disagree": 1, "too_close_to_tell": 4}, "mean_difference": 0.206, "mean_absolute_difference_as_percent_of_the_mean_size": 31.7, "mean_absolute_difference_in_changes_between_members_as_percent_of_their_mean_size": 30.4}, "HSE06, relaxed against r²SCAN": {"on_each_member's_sign": {"agree": 8, "disagree": 0}, "on_each_pair's_order": {"agree": 25, "disagree": 0, "too_close_to_tell": 3}, "mean_difference": 0.354, "mean_absolute_difference_as_percent_of_the_mean_size": 48.5, "mean_absolute_difference_in_changes_between_members_as_percent_of_their_mean_size": 12.2}}}]}